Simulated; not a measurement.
{"formula": "Ca3Ge5", "space_group": "P-62m", "property": "plasma frequency and Fermi velocity", "method": {"name": "r²SCAN", "program": "The DFT code and BoltzTraP2 26.3.1", "known_error": "In our tests on 28 metals, its plasma frequencies missed the measured ones by 13% in the median and were mostly too high, most of all in the magnets Fe and FeSn, at 1.7 and 2.6 times the measured."}, "notes": ["BoltzTraP2 interpolated the bands from 112 irreducible k-points. The sums over the Fermi surface are at 300 K, without spin–orbit coupling. The plasma frequency is Drude's, unscreened. All electrons are taken to have one mean free path λ, which isn't calculated. Correlations that make electrons heavier are left out."], "caution": "The crystal's structure or ground state is in some doubt; see the notes after the results.", "values": {"plasma_frequency_eV": 3.03, "rms_fermi_velocity_1e5_m_per_s": 4.66, "resistivity_times_mean_free_path_1e-16_ohm_m2": 27.2, "lowest_plasma_frequency_eV": 2.76, "highest_plasma_frequency_eV": 3.51, "resistivity_times_mean_free_path_along_best_axis_1e-16_ohm_m2": 18.4, "resistivity_times_mean_free_path_along_worst_axis_1e-16_ohm_m2": 35.8}, "structure": {"cell": {"a": 7.065, "c": 4.347}, "sites": [["Ca", "3f", 0.344, 0, 0], ["Ge", "2d", "1/3", "2/3", 0.5], ["Ge", "3g", 0.7043, 0, 0.5]], "relaxed_in": "r²SCAN", "starting_structure": "a guess, made by putting other elements into another crystal's structure, and relaxing or resizing it with learned potentials"}, "ground_state": {"method": "r²SCAN", "program": "dft", "energy_above_hull_meV_per_atom": 55, "magnetic_order": "none"}, "notes_on_the_results": {"notes": ["The plasma frequency is 2.76 eV in the ab plane and 3.51 along c, with a root mean square of 3.03. On their own k-mesh, these sums have 0.38 states per eV and atom at the Fermi level.", "The resistivity times λ is 35.8 × 10⁻¹⁶ Ω m² in the ab plane and 18.4 along c, with a harmonic mean of 27.2.", "The remaining notes are on the crystal's structure and ground state.", "Learned potentials relaxed some other structures of this formula and put them higher, and DFT didn't calculate them, so one may still be lower."]}, "run_times": {"this_property": ["r²SCAN single point with band energies, 2 runs (8 atoms, 324 k-points): 19 s (bands at 48 k-points) and 29 s (bands at 112 k-points) on 4 vCPUs (AMD EPYC).", "r²SCAN single point with band energies (8 atoms, 324 k-points, bands at 320 k-points): 17 s on 16 vCPUs (AMD EPYC).", "BoltzTraP2, band interpolation and Boltzmann transport, 2 runs (8 atoms, 3 bands): 3 s (112 irreducible k-points) and 4 s (48 irreducible k-points) on 4 vCPUs (AMD EPYC).", "Together these used 8.2 vCPU-minutes."]}}